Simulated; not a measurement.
{"series": "Ideal strengths of zinc-blende CdSe", "what_changes": "the load", "about": "These values are gathered from the members' own records, and the series may have further members that aren't given here. A pair of members is compared in the methods that have both. The methods disagree on it if two put it in opposite orders, each by more than any stated margin, and it's otherwise too close to tell if one is within that margin. Signs are counted likewise. A percentage is null where the mean size is within the margin. Agreement between methods doesn't show that they're right.", "quantities": [{"quantity": "the peak stress, in GPa", "methods_and_checks": [{"for": ["tension along [1 0 0]", "tension along [1 1 0]", "tension along [1 1 1]"], "about": "The ideal strength is the first peak of the true stress against the engineering strain, along a path that keeps the cell's periodicity and the symmetry that the load leaves. It is an upper bound for a crystal with no defects, and real ones usually fail far below it. Each functional followed its own path in VASP 6.6.1 (a patched build), but any value of HSE06's is an estimate from a single point. On the cases calculated so far, the main method missed its check against published measurements, most of them taken from abstracts or at second hand: the limit in tension should be at least the strength of the best whiskers, nanowires and sheets, and was 2.4 times that at the median of 31 axes. But it was over 10% below in 5, mostly fcc metals along [1 1 0], whose measurements are themselves doubtful. Over all, the order was right in 84% of the pairs whose measurements differ by over 30%."}, {"for": ["shear on (1 1 1) along [-1 -1 2]", "shear on (1 1 1) along [1 -1 0]", "shear on (1 1 1) along [1 1 -2]"], "about": "The ideal strength is the first peak of the true stress against the engineering strain, along a path that keeps the cell's periodicity and the symmetry that the load leaves. It is an upper bound for a crystal with no defects, and real ones usually fail far below it. Each functional followed its own path in VASP 6.6.1 (a patched build), but any value of HSE06's is an estimate from a single point. On the cases calculated so far, the main method missed its check against published measurements, most of them taken from abstracts or at second hand: a crystal's lowest limit in shear differed from the stress at an indenter's first pop-in by 38% (1.9 GPa) at the median of 22 crystals, and was the higher in 12, and the order was right in 83% of the pairs whose measurements differ by over 30%."}], "members": [{"member": "tension along [1 0 0]", "note": "In r²SCAN the path becomes unstable at about 26.0% strain and 11.3 GPa, which is 60% of its highest stress, by a long elastic wave that runs along about (0.7, -0.7, 0) in x, y and z and moves the atoms along (0.7, 0.7, 0). Beyond that the crystal would leave this path. It may fail there, or turn into a less symmetric form that carries more, which wasn't followed.", "r2SCAN": 18.9, "PBEsol": 16.9, "RPBE": 14.5, "HSE06": 22.7}, {"member": "tension along [1 1 0]", "r2SCAN": 5.09, "PBEsol": 5.24, "RPBE": 5.58, "HSE06": 6.35}, {"member": "tension along [1 1 1]", "r2SCAN": 8.64, "PBEsol": 8.96, "RPBE": 5.36, "HSE06": 8.08}, {"member": "shear on (1 1 1) along [-1 -1 2]", "note": "In r²SCAN the path becomes unstable at about 23.1% strain and 3.37 GPa, which is 68% of its highest stress, by a long elastic wave that runs along about (-0.5, 0, 0.9) in x, y and z and moves the atoms along (0, -1, 0). Beyond that the crystal would leave this path. It may fail there, or turn into a less symmetric form that carries more, which wasn't followed.", "r2SCAN": 4.94, "PBEsol": 4.81, "RPBE": 4.24, "HSE06": 5.3}, {"member": "shear on (1 1 1) along [1 -1 0]", "r2SCAN": 2.15, "PBEsol": 2.15, "RPBE": 2.51, "HSE06": 2.59}, {"member": "shear on (1 1 1) along [1 1 -2]", "note": "The peak is far out, so a distortion that the path forbids may well set in much earlier.", "r2SCAN": 2.01, "PBEsol": 1.96, "RPBE": 2.56, "HSE06": 2.48}], "agreement": {"margin": 0.2, "all methods": {"on_each_member's_sign": {"agree": 6, "disagree": 0}, "on_each_pair's_order": {"agree": 12, "disagree": 1, "too_close_to_tell": 2}}, "PBEsol against r2SCAN": {"on_each_member's_sign": {"agree": 6, "disagree": 0}, "on_each_pair's_order": {"agree": 13, "disagree": 0, "too_close_to_tell": 2}, "mean_difference": -0.285, "mean_absolute_difference_as_percent_of_the_mean_size": 6.4, "mean_absolute_difference_in_changes_between_members_as_percent_of_their_mean_size": 12.0}, "RPBE against r2SCAN": {"on_each_member's_sign": {"agree": 6, "disagree": 0}, "on_each_pair's_order": {"agree": 12, "disagree": 1, "too_close_to_tell": 2}, "mean_difference": -1.16, "mean_absolute_difference_as_percent_of_the_mean_size": 23.4, "mean_absolute_difference_in_changes_between_members_as_percent_of_their_mean_size": 35.7}, "HSE06 against r2SCAN": {"on_each_member's_sign": {"agree": 6, "disagree": 0}, "on_each_pair's_order": {"agree": 13, "disagree": 0, "too_close_to_tell": 2}, "mean_difference": 0.962, "mean_absolute_difference_as_percent_of_the_mean_size": 16.5, "mean_absolute_difference_in_changes_between_members_as_percent_of_their_mean_size": 23.6}}}, {"quantity": "the strain at the peak, in per cent", "methods_and_checks": [{"for": ["tension along [1 0 0]", "tension along [1 1 0]", "tension along [1 1 1]"], "about": "The ideal strength is the first peak of the true stress against the engineering strain, along a path that keeps the cell's periodicity and the symmetry that the load leaves. It is an upper bound for a crystal with no defects, and real ones usually fail far below it. Each functional followed its own path in VASP 6.6.1 (a patched build), but any value of HSE06's is an estimate from a single point. On the cases calculated so far, the main method missed its check against published measurements, most of them taken from abstracts or at second hand: the limit in tension should be at least the strength of the best whiskers, nanowires and sheets, and was 2.4 times that at the median of 31 axes. But it was over 10% below in 5, mostly fcc metals along [1 1 0], whose measurements are themselves doubtful. Over all, the order was right in 84% of the pairs whose measurements differ by over 30%."}, {"for": ["shear on (1 1 1) along [-1 -1 2]", "shear on (1 1 1) along [1 -1 0]", "shear on (1 1 1) along [1 1 -2]"], "about": "The ideal strength is the first peak of the true stress against the engineering strain, along a path that keeps the cell's periodicity and the symmetry that the load leaves. It is an upper bound for a crystal with no defects, and real ones usually fail far below it. Each functional followed its own path in VASP 6.6.1 (a patched build), but any value of HSE06's is an estimate from a single point. On the cases calculated so far, the main method missed its check against published measurements, most of them taken from abstracts or at second hand: a crystal's lowest limit in shear differed from the stress at an indenter's first pop-in by 38% (1.9 GPa) at the median of 22 crystals, and was the higher in 12, and the order was right in 83% of the pairs whose measurements differ by over 30%."}], "members": [{"member": "tension along [1 0 0]", "note": "In r²SCAN the path becomes unstable at about 26.0% strain and 11.3 GPa, which is 60% of its highest stress, by a long elastic wave that runs along about (0.7, -0.7, 0) in x, y and z and moves the atoms along (0.7, 0.7, 0). Beyond that the crystal would leave this path. It may fail there, or turn into a less symmetric form that carries more, which wasn't followed.", "r2SCAN": 47.5, "PBEsol": 42.5, "RPBE": 47.5}, {"member": "tension along [1 1 0]", "r2SCAN": 20.0, "PBEsol": 20.0, "RPBE": 27.5}, {"member": "tension along [1 1 1]", "r2SCAN": 16.4, "PBEsol": 16.9, "RPBE": 12.5}, {"member": "shear on (1 1 1) along [-1 -1 2]", "note": "In r²SCAN the path becomes unstable at about 23.1% strain and 3.37 GPa, which is 68% of its highest stress, by a long elastic wave that runs along about (-0.5, 0, 0.9) in x, y and z and moves the atoms along (0, -1, 0). Beyond that the crystal would leave this path. It may fail there, or turn into a less symmetric form that carries more, which wasn't followed.", "r2SCAN": 38.5, "PBEsol": 38.5, "RPBE": 35.0}, {"member": "shear on (1 1 1) along [1 -1 0]", "r2SCAN": 35.0, "PBEsol": 31.5, "RPBE": 36.9}, {"member": "shear on (1 1 1) along [1 1 -2]", "note": "The peak is far out, so a distortion that the path forbids may well set in much earlier.", "r2SCAN": 45.5, "PBEsol": 43.8, "RPBE": 52.5}], "agreement": {"margin": 2.0, "all methods": {"on_each_member's_sign": {"agree": 6, "disagree": 0}, "on_each_pair's_order": {"agree": 13, "disagree": 0, "too_close_to_tell": 2}}, "PBEsol against r2SCAN": {"on_each_member's_sign": {"agree": 6, "disagree": 0}, "on_each_pair's_order": {"agree": 14, "disagree": 0, "too_close_to_tell": 1}, "mean_difference": -1.62, "mean_absolute_difference_as_percent_of_the_mean_size": 5.3, "mean_absolute_difference_in_changes_between_members_as_percent_of_their_mean_size": 16.9}, "RPBE against r2SCAN": {"on_each_member's_sign": {"agree": 6, "disagree": 0}, "on_each_pair's_order": {"agree": 13, "disagree": 0, "too_close_to_tell": 2}, "mean_difference": 1.5, "mean_absolute_difference_as_percent_of_the_mean_size": 11.7, "mean_absolute_difference_in_changes_between_members_as_percent_of_their_mean_size": 38.4}}}]}